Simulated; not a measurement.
{"formula": "KNaCeF6", "space_group": "P-3", "property": "Bader charges", "method": {"name": "r²SCAN, with Bader's analysis of the density", "program": "our DFT code", "known_error": "In our tests on over 100 crystals, our DFT code's and VASP's mean charges of an element differed by 0.01 e in the median, and by about 0.3 e at most, in perchlorates, where our DFT code's match a calculation with all the electrons."}, "notes": ["A Bader charge is not an oxidation state: in a salt it's usually smaller, and in an alloy it also counts how the atoms share the space.", "Our own script averages the atoms' charges, and gives any maximum of the density on a bond between two like atoms of a non-metal or metalloid to those atoms.", "The remaining notes are on the crystal's structure and ground state.", "The gap of a halide in r²SCAN is typically 25 to 35% too narrow, by our tests."], "structure": {"cell": {"a": 6.22, "c": 7.673}, "sites": [["K", "2d", "1/3", "2/3", 0.112], ["Na", "2c", 0, 0, 0.2802], ["Ce", "2d", "1/3", "2/3", 0.6196], ["F", "6g", 0.0804, 0.39, 0.404], ["F", "6g", 0.1108, 0.3853, 0.8186]], "relaxed_in": "r²SCAN", "starting_structure": "a guess, made by putting other elements into another crystal's structure, and relaxing or resizing it with learned potentials"}, "values": {"mean_charges_e": {"K": 0.9, "Na": 0.91, "Ce": 2.68, "F": -0.75}, "mean_basin_volumes_Å3": {"K": 18.3, "Na": 8.7, "Ce": 13.9, "F": 14.3}}, "ground_state": {"method": "r²SCAN", "program": "our DFT code", "energy_above_hull_meV_per_atom": 0, "magnetic_order": "none"}, "run_times": {"this_property": ["Our DFT code, r²SCAN single point with Bader charges (18 atoms, 144 k-points): 61 s on 4 vCPUs (AMD EPYC)."]}}